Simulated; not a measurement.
{"material": "I4/mmm Ba₂ZrS₄(001) on P-31m InSiTe₃(0001)", "family": "junctions of semiconductors and insulators", "design": {"substrate": "InSiTe3", "film": "Ba2ZrS4", "fit": 1}, "method": "One abrupt interface between two stoichiometric slabs in vacuum, at 0 K, with the film strained to the substrate. Indices are on the axes of each space group's standard setting. Each crystal was relaxed beforehand in r²SCAN+rVV10 in VASP. The learned potential PET-MAD ranked its faces and endings, and with D3 chose the arrangement, and but for magnetic metals and some other magnets set the film's thinning and inner displacements and each slab's far face, which DFT holds as they are. r²SCAN+rVV10 in our DFT code (PAW, 480 eV, dipole correction) relaxed up to 6 Å on each side of the interface, and the same atoms of each slab alone, for up to three pairs of endings. The values are those of the pair with the highest work of separation less the cost of its two cuts, which is the potential's less what the bare slabs gain in DFT. Band edges are those of the unstrained bulk crystals in HSE06, plus any spin–orbit shift from r²SCAN in VASP, lined up by the atoms' potentials in each slab's middle, and followed to the interface along any field there.", "check_against_measurements": {"summary": "The valence offsets were compared with published measurements on 103 pairs, whatever face was measured, and the conduction offsets on 40, many of them derived from measured gaps. They were 0.91 and 0.93 eV off (root mean square). Half of the valence offsets were within 0.38 eV, but 19 missed by over 1 eV, and the worst by 3.9 eV. Sorted afterwards, those with a face that is said to be made neutral by a partly filled plane, or with a warning of a field, did no better than predicting no change, and those with a gap of over 6 eV were about 1.2 eV off. The work and the dipole are unchecked. About a fifth of the library was added after this comparison: most of its magnets, ordered alloys and semimetals, every crystal of over 24 atoms, and those with Pr, Nd or a noble gas.", "properties": {"valence offset": {"bar": "missed, with a mean error in a change of 0.92 eV, against a bar of 0.35 and 1.76 for predicting no change", "least_change_taken_as_resolved": "0.95 eV"}, "conduction offset": {"bar": "missed, with a mean error in a change of 0.70 eV, against a bar of 0.35 and 1.42 for predicting no change", "least_change_taken_as_resolved": "0.95 eV"}}}, "known_limit": "Our DFT code often warns that a k-mesh, which is shifted off Γ, lacks the crystal's symmetry. For 107 bulk crystals with that warning, the HSE06 gaps were within 0.1 eV of VASP's. Its effect on the slabs is untested.", "warnings": ["Nothing tests how far the two crystals would react in time, or whether this interface could be grown. Other faces, endings or oxygen contents can give very different values."], "substrate": {"formula": "InSiTe3", "space_group": "P-31m", "lattice_lengths_A": [7.08, 7.08, 7.206], "face": "(0001)", "cells_in_the_ending": 1, "outer_planes_before_relaxing": "Te₃, Si at 0.7 Å, In₂ at 1.9 Å", "on_the_relaxed_bare_face": "each element's outermost atom lies at a depth of 0.0 Å for Te, 0.7 Å for Si and 1.9 Å for In", "hse06_gap_eV": 0.87, "r2scan_rvv10_gap_without_spin_orbit_coupling_eV": 0.67, "spin_orbit_coupling_included": true, "bare_ionisation_energy_eV": 5.45, "bare_electron_affinity_eV": 4.57}, "film": {"formula": "Ba2ZrS4", "space_group": "I4/mmm", "lattice_lengths_A": [4.958, 4.958, 15.764], "face": "(001)", "cells_in_the_ending": 1, "outer_planes_before_relaxing": "S, Ba at 0.3 Å, ZrS₂ at 2.6 Å", "on_the_relaxed_bare_face": "each element's outermost atom lies at a depth of 0.0 Å for S, 0.4 Å for Ba and 2.5 Å for Zr", "note": "The lattice lengths are the unstrained crystal's, and the bare levels the strained film's.", "hse06_gap_eV": 1.36, "r2scan_rvv10_gap_without_spin_orbit_coupling_eV": 0.9, "spin_orbit_coupling_included": true, "bare_ionisation_energy_eV": 4.99, "bare_electron_affinity_eV": 3.63}, "fit": "5 cells of Ba₂ZrS₄(001) on 3 of InSiTe₃(0001), with [1-10] along [11-20], in 130.2 Å² and 225 atoms; the film is strained by +4.9% and +1.0% in the plane and −1.3% along its normal", "values": {"valence_offset_eV": 0.02, "conduction_offset_eV": 0.51, "work_of_separation_J_per_m2": 0.33, "shortest_distance_across_A": 3.52, "interface_dipole_eV": -0.43, "alignment": "between types I and II, as the two valence edges are nearly level"}, "standard_errors": {}, "definitions": {"valence_offset_eV": "The film's valence edge less the substrate's.", "conduction_offset_eV": "The film's conduction edge less the substrate's.", "work_of_separation_J_per_m2": "The energy to part the interface into two relaxed slabs, with the film still strained.", "shortest_distance_across_A": "The shortest distance between an atom of the substrate and one of the film.", "interface_dipole_eV": "How far joining raises the film's levels against the substrate's, from where a common vacuum level puts them."}, "search": ["the learned potential PET-MAD, with D3's dispersion, relaxed 32 placings, and has a work of separation of 0.37 J/m² for this one", "InSiTe₃ ends, before relaxing and in one cell of its face, in Te₃, Si at 0.7 Å, In₂ at 1.9 Å", "Ba₂ZrS₄ ends, before relaxing and in one cell of its face, in S, Ba at 0.3 Å, ZrS₂ at 2.6 Å"], "other_endings": [], "bonding": "shortest distance across 3.52 Å (S–Te, the film's atom first); contacts within 1.17 times their covalent radii and 0.7 Å of both atoms' shortest: Ba–Te 6.9 per nm² at 3.75–4.06 Å", "structure": {"cell_A": [[7.08, 0.0, 0.0], [-3.54, 18.394, 0.0], [0.0, 0.0, 64.0]], "symbols": "Te Te Te Si In In Si Te Te Te Te Te Te Si In In Si Te Te Te Te Te Te Si In In Si Te Te Te Te Te Te Si In In Si Te Te Te Te Te Te Si In In Si Te Te Te Te Te Te Si In In Si Te Te Te Te Te Te Si In In Si Te Te Te Te Te Te Si In In Si Te Te Te Te Te Te Si In In Si Te Te Te Te Te Te Si In In Si Te Te Te Te Te Te Si In In Si Te Te Te Te Te Te Si In In Si Te Te Te S Ba Zr S S Ba S S Ba Zr S S Ba S S Ba Zr S S Ba S S Ba Zr S S Ba S S Ba Zr S S Ba S S Ba Zr S S Ba S S Ba Zr S S Ba S S Ba Zr S S Ba S S Ba Zr S S Ba S S Ba Zr S S Ba S S Ba Zr S S Ba S S Ba Zr S S Ba S S Ba Zr S S Ba S S Ba Zr S S Ba S S Ba Zr S S Ba S", "substrate_atoms": 120, "positions_from_the_learned_potential_A": [[4.74, 4.05, 7.57], [1.2, 2.07, 7.58], [1.14, 6.13, 7.58], [3.54, 18.39, 8.31], [0.0, 4.09, 9.46], [3.54, 2.05, 9.46], [0.0, 0.0, 10.61], [5.88, 2.08, 11.35], [2.34, 4.05, 11.35], [-1.14, 6.13, 11.35], [4.74, 4.05, 14.76], [1.2, 2.08, 14.76], [1.14, 6.13, 14.76], [0.0, 0.0, 15.51], [0.0, 4.09, 16.66], [3.54, 2.04, 16.66], [0.0, 0.0, 17.82], [5.88, 2.08, 18.56], [2.34, 4.05, 18.56], [-1.14, 6.13, 18.56], [4.74, 4.05, 21.97], [1.2, 2.08, 21.97], [1.14, 6.13, 21.97], [0.0, 0.0, 22.71], [0.0, 4.09, 23.87], [3.54, 2.04, 23.87], [0.0, 0.0, 25.02], [5.88, 2.08, 25.77], [2.34, 4.05, 25.77], [-1.14, 6.13, 25.77], [4.73, 4.05, 29.12], [1.21, 2.06, 29.09], [1.12, 6.16, 29.11], [0.03, 0.0, 29.89], [0.01, 4.06, 30.95], [3.55, 2.02, 30.96], [-3.52, 18.39, 32.19], [5.91, 2.05, 32.96], [2.3, 4.06, 32.82], [-1.18, 6.13, 32.89], [1.2, 10.18, 7.57], [4.74, 8.2, 7.58], [4.68, 12.26, 7.58], [3.54, 6.13, 8.31], [3.54, 10.22, 9.46], [0.0, 8.18, 9.46], [3.54, 6.13, 10.61], [2.34, 8.21, 11.35], [-1.2, 10.19, 11.35], [2.4, 12.26, 11.35], [1.2, 10.19, 14.76], [4.74, 8.21, 14.76], [4.68, 12.26, 14.76], [3.54, 6.13, 15.51], [3.54, 10.22, 16.66], [0.0, 8.18, 16.66], [3.54, 6.13, 17.82], [2.34, 8.21, 18.56], [-1.2, 10.19, 18.56], [2.4, 12.26, 18.56], [1.2, 10.19, 21.97], [4.74, 8.21, 21.97], [4.68, 12.26, 21.97], [3.54, 6.13, 22.71], [3.54, 10.22, 23.87], [0.0, 8.18, 23.87], [3.54, 6.13, 25.02], [2.34, 8.21, 25.77], [-1.2, 10.19, 25.77], [2.4, 12.26, 25.77], [1.19, 10.17, 29.07], [4.73, 8.19, 29.09], [4.67, 12.2, 29.08], [3.52, 6.13, 29.84], [3.5, 10.19, 30.97], [-0.02, 8.2, 30.98], [3.52, 6.14, 32.13], [2.37, 8.23, 32.9], [-1.16, 10.16, 32.91], [2.37, 12.26, 32.85], [-2.34, 16.31, 7.57], [1.2, 14.33, 7.58], [1.14, 18.39, 7.58], [-0.0, 12.26, 8.31], [0.0, 16.35, 9.46], [3.54, 14.31, 9.46], [0.0, 12.26, 10.61], [-1.2, 14.34, 11.35], [2.34, 16.32, 11.35], [2.4, -0.0, 11.35], [-2.34, 16.32, 14.76], [1.2, 14.34, 14.76], [4.68, -0.0, 14.76], [0.0, 12.26, 15.51], [0.0, 16.35, 16.66], [3.54, 14.31, 16.66], [0.0, 12.26, 17.82], [-1.2, 14.34, 18.56], [2.34, 16.32, 18.56], [2.4, -0.0, 18.56], [-2.34, 16.32, 21.97], [1.2, 14.34, 21.97], [4.68, -0.0, 21.97], [0.0, 12.26, 22.71], [0.0, 16.35, 23.87], [3.54, 14.31, 23.87], [0.0, 12.26, 25.02], [-1.2, 14.34, 25.77], [2.34, 16.32, 25.77], [2.4, -0.0, 25.77], [-2.33, 16.33, 29.08], [1.18, 14.31, 29.08], [4.73, 0.0, 29.09], [-0.02, 12.23, 29.82], [0.03, 16.37, 30.93], [3.56, 14.29, 30.88], [-0.02, 12.24, 32.11], [-1.26, 14.32, 32.81], [2.33, 16.3, 32.87], [2.45, 0.01, 32.85], [4.27, 3.33, 56.43], [0.76, 3.33, 55.96], [4.3, 3.34, 53.92], [2.52, 1.49, 53.89], [2.52, 5.17, 53.89], [0.75, 3.34, 51.71], [4.29, 3.33, 51.33], [0.75, 3.34, 48.65], [4.29, 3.34, 48.28], [0.75, 3.34, 46.1], [2.52, 5.17, 46.1], [2.51, 1.49, 46.11], [4.29, 3.34, 43.93], [0.75, 3.33, 43.55], [4.29, 3.34, 40.88], [0.75, 3.34, 40.5], [4.29, 3.34, 38.28], [6.05, 5.19, 38.43], [6.06, 1.5, 38.21], [0.75, 3.53, 36.17], [4.29, 3.68, 35.82], [4.27, 10.69, 56.43], [0.76, 10.69, 55.96], [4.3, 10.7, 53.92], [2.52, 8.85, 53.89], [2.52, 12.53, 53.89], [0.75, 10.69, 51.71], [4.29, 10.69, 51.33], [0.75, 10.69, 48.65], [4.29, 10.69, 48.28], [0.75, 10.69, 46.1], [2.52, 12.53, 46.1], [2.51, 8.85, 46.11], [4.29, 10.69, 43.93], [0.75, 10.69, 43.55], [4.29, 10.69, 40.88], [0.75, 10.69, 40.5], [4.3, 10.7, 38.27], [-1.0, 12.53, 38.34], [-1.01, 8.86, 38.11], [0.88, 10.96, 36.16], [4.11, 11.03, 35.83], [0.73, 7.01, 56.43], [4.3, 7.01, 55.96], [0.76, 7.02, 53.92], [6.06, 5.17, 53.89], [-1.02, 8.85, 53.89], [4.29, 7.01, 51.71], [0.75, 7.01, 51.33], [4.29, 7.02, 48.65], [0.75, 7.01, 48.28], [4.29, 7.02, 46.1], [-1.02, 8.85, 46.1], [6.05, 5.17, 46.11], [0.75, 7.01, 43.93], [4.29, 7.01, 43.55], [0.75, 7.02, 40.88], [4.29, 7.01, 40.5], [0.75, 7.01, 38.29], [2.52, 8.86, 38.25], [2.51, 5.15, 38.49], [4.23, 6.84, 36.21], [0.91, 6.67, 35.83], [-2.81, 18.04, 56.43], [0.76, 18.05, 55.96], [-2.78, 18.05, 53.92], [2.52, 16.21, 53.89], [6.06, 1.49, 53.89], [0.75, 18.05, 51.71], [-2.79, 18.05, 51.33], [0.75, 18.05, 48.65], [-2.79, 18.05, 48.28], [0.75, 18.05, 46.1], [6.06, 1.5, 46.1], [2.51, 16.21, 46.11], [-2.79, 18.05, 43.93], [0.75, 18.05, 43.55], [-2.79, 18.05, 40.88], [0.75, 18.05, 40.5], [-2.79, 18.05, 38.27], [2.53, 1.47, 38.14], [-1.02, 16.2, 38.31], [0.86, 17.79, 36.14], [-2.98, 17.73, 35.82], [0.73, 14.36, 56.43], [4.3, 14.37, 55.96], [0.76, 14.38, 53.92], [-1.02, 12.53, 53.89], [-1.02, 16.21, 53.89], [4.29, 14.37, 51.71], [0.75, 14.37, 51.33], [4.29, 14.37, 48.65], [0.75, 14.37, 48.28], [4.29, 14.37, 46.1], [-1.02, 16.21, 46.1], [-1.03, 12.53, 46.11], [0.75, 14.37, 43.93], [4.29, 14.37, 43.55], [0.75, 14.37, 40.88], [4.29, 14.37, 40.5], [0.76, 14.37, 38.34], [2.51, 16.21, 38.46], [2.52, 12.54, 38.48], [4.2, 14.36, 36.21], [0.9, 14.34, 35.83]], "relaxed_positions_A": [[4.74, 4.05, 7.57], [1.2, 2.07, 7.58], [1.14, 6.13, 7.58], [3.54, 18.39, 8.31], [0.0, 4.09, 9.46], [3.54, 2.05, 9.46], [0.0, 0.0, 10.61], [5.88, 2.08, 11.35], [2.34, 4.05, 11.35], [-1.14, 6.13, 11.35], [4.74, 4.05, 14.76], [1.2, 2.08, 14.76], [1.14, 6.13, 14.76], [0.0, 0.0, 15.51], [0.0, 4.09, 16.66], [3.54, 2.04, 16.66], [0.0, 0.0, 17.82], [5.88, 2.08, 18.56], [2.34, 4.05, 18.56], [-1.14, 6.13, 18.56], [4.74, 4.05, 21.97], [1.2, 2.08, 21.97], [1.14, 6.13, 21.97], [0.0, 0.0, 22.71], [0.0, 4.09, 23.87], [3.54, 2.04, 23.87], [0.0, 0.0, 25.02], [5.88, 2.08, 25.77], [2.34, 4.05, 25.77], [-1.14, 6.13, 25.77], [4.72, 4.05, 29.16], [1.21, 2.06, 29.11], [1.09, 6.16, 29.13], [0.03, -0.0, 29.9], [0.0, 4.07, 31.0], [3.55, 2.01, 31.0], [-3.52, 18.38, 32.21], [5.91, 2.04, 32.99], [2.29, 4.05, 32.86], [-1.18, 6.12, 32.94], [1.2, 10.18, 7.57], [4.74, 8.2, 7.58], [4.68, 12.26, 7.58], [3.54, 6.13, 8.31], [3.54, 10.22, 9.46], [0.0, 8.18, 9.46], [3.54, 6.13, 10.61], [2.34, 8.21, 11.35], [-1.2, 10.19, 11.35], [2.4, 12.26, 11.35], [1.2, 10.19, 14.76], [4.74, 8.21, 14.76], [4.68, 12.26, 14.76], [3.54, 6.13, 15.51], [3.54, 10.22, 16.66], [0.0, 8.18, 16.66], [3.54, 6.13, 17.82], [2.34, 8.21, 18.56], [-1.2, 10.19, 18.56], [2.4, 12.26, 18.56], [1.2, 10.19, 21.97], [4.74, 8.21, 21.97], [4.68, 12.26, 21.97], [3.54, 6.13, 22.71], [3.54, 10.22, 23.87], [0.0, 8.18, 23.87], [3.54, 6.13, 25.02], [2.34, 8.21, 25.77], [-1.2, 10.19, 25.77], [2.4, 12.26, 25.77], [1.18, 10.18, 29.08], [4.71, 8.18, 29.11], [4.66, 12.18, 29.1], [3.5, 6.13, 29.86], [3.47, 10.17, 31.02], [-0.05, 8.19, 31.02], [3.52, 6.14, 32.16], [2.35, 8.22, 32.93], [-1.17, 10.16, 32.92], [2.38, 12.25, 32.9], [-2.34, 16.31, 7.57], [1.2, 14.33, 7.58], [1.14, 18.39, 7.58], [-0.0, 12.26, 8.31], [0.0, 16.35, 9.46], [3.54, 14.31, 9.46], [0.0, 12.26, 10.61], [-1.2, 14.34, 11.35], [2.34, 16.32, 11.35], [2.4, 0.0, 11.35], [-2.34, 16.32, 14.76], [1.2, 14.34, 14.76], [4.68, 0.0, 14.76], [0.0, 12.26, 15.51], [0.0, 16.35, 16.66], [3.54, 14.31, 16.66], [0.0, 12.26, 17.82], [-1.2, 14.34, 18.56], [2.34, 16.32, 18.56], [2.4, 0.0, 18.56], [-2.34, 16.32, 21.97], [1.2, 14.34, 21.97], [4.68, 0.0, 21.97], [0.0, 12.26, 22.71], [0.0, 16.35, 23.87], [3.54, 14.31, 23.87], [0.0, 12.26, 25.02], [-1.2, 14.34, 25.77], [2.34, 16.32, 25.77], [2.4, 0.0, 25.77], [-2.31, 16.33, 29.11], [1.19, 14.31, 29.11], [4.73, 0.01, 29.1], [-0.02, 12.23, 29.84], [0.06, 16.38, 30.97], [3.57, 14.26, 30.94], [-0.02, 12.24, 32.14], [-1.25, 14.32, 32.84], [2.35, 16.3, 32.91], [2.46, -0.0, 32.88], [4.28, 3.34, 56.47], [0.77, 3.34, 56.0], [4.3, 3.35, 53.96], [2.52, 1.5, 53.93], [2.52, 5.18, 53.93], [0.75, 3.34, 51.75], [4.29, 3.34, 51.37], [0.75, 3.34, 48.7], [4.29, 3.34, 48.32], [0.75, 3.34, 46.15], [2.52, 5.18, 46.15], [2.52, 1.5, 46.15], [4.29, 3.34, 43.97], [0.75, 3.34, 43.6], [4.29, 3.34, 40.92], [0.75, 3.34, 40.54], [4.29, 3.34, 38.33], [6.06, 5.19, 38.45], [6.06, 1.5, 38.25], [0.74, 3.54, 36.24], [4.3, 3.66, 35.85], [4.28, 10.69, 56.47], [0.77, 10.7, 56.0], [4.3, 10.7, 53.96], [2.52, 8.86, 53.93], [2.52, 12.54, 53.93], [0.75, 10.7, 51.75], [4.29, 10.7, 51.37], [0.75, 10.7, 48.7], [4.29, 10.7, 48.32], [0.75, 10.7, 46.15], [2.52, 12.54, 46.15], [2.52, 8.86, 46.15], [4.29, 10.7, 43.97], [0.75, 10.7, 43.6], [4.29, 10.7, 40.92], [0.75, 10.7, 40.54], [4.31, 10.7, 38.33], [-1.0, 12.54, 38.39], [-1.01, 8.87, 38.19], [0.87, 10.96, 36.22], [4.16, 11.03, 35.85], [0.74, 7.01, 56.47], [4.31, 7.02, 56.0], [0.76, 7.02, 53.96], [6.06, 5.18, 53.93], [-1.02, 8.86, 53.93], [4.29, 7.02, 51.75], [0.75, 7.02, 51.37], [4.29, 7.02, 48.7], [0.75, 7.02, 48.32], [4.29, 7.02, 46.15], [-1.02, 8.86, 46.15], [6.06, 5.18, 46.15], [0.75, 7.02, 43.97], [4.29, 7.02, 43.6], [0.75, 7.02, 40.92], [4.29, 7.02, 40.54], [0.75, 7.02, 38.34], [2.52, 8.87, 38.28], [2.52, 5.17, 38.51], [4.23, 6.84, 36.26], [0.89, 6.72, 35.86], [-2.8, 18.05, 56.47], [0.77, 18.06, 56.0], [-2.78, 18.06, 53.96], [2.52, 16.22, 53.93], [6.06, 1.5, 53.93], [0.75, 18.06, 51.75], [-2.79, 18.06, 51.37], [0.75, 18.06, 48.7], [-2.79, 18.06, 48.32], [0.75, 18.06, 46.15], [6.06, 1.5, 46.15], [2.52, 16.22, 46.15], [-2.79, 18.06, 43.97], [0.75, 18.06, 43.6], [-2.79, 18.06, 40.92], [0.75, 18.06, 40.54], [-2.78, 18.06, 38.32], [2.53, 1.48, 38.2], [-1.01, 16.21, 38.37], [0.86, 17.79, 36.2], [-2.93, 17.76, 35.83], [0.74, 14.37, 56.47], [4.31, 14.38, 56.0], [0.76, 14.38, 53.96], [-1.02, 12.54, 53.93], [-1.02, 16.22, 53.93], [4.29, 14.38, 51.75], [0.75, 14.38, 51.37], [4.29, 14.38, 48.7], [0.75, 14.38, 48.32], [4.29, 14.38, 46.15], [-1.02, 16.22, 46.15], [-1.02, 12.54, 46.15], [0.75, 14.38, 43.97], [4.29, 14.38, 43.6], [0.75, 14.38, 40.92], [4.29, 14.38, 40.54], [0.75, 14.37, 38.4], [2.52, 16.21, 38.46], [2.52, 12.55, 38.48], [4.22, 14.37, 36.26], [0.85, 14.36, 35.85]], "largest_force_eV_per_A": 0.037}, "notes_on_the_results": {"warnings": ["In the slab of Ba₂ZrS₄, the elements' potentials have shifted from the bulk's by amounts that differ by 0.32 eV, and their mean places its edges."]}, "run_times": ["structure search with the learned potential PET-MAD and D3 (225 atoms): 414 s on 16 vCPUs (AMD EPYC).", "r²SCAN+rVV10 potentials and edges of a bulk crystal in our DFT code, 2 runs (7 to 10 atoms): 5 to 7 s each on 16 vCPUs (AMD EPYC).", "HSE06 band edges of a bulk crystal in our DFT code, 2 runs (7 to 10 atoms): 10 to 15 s each on 16 vCPUs (AMD EPYC).", "r²SCAN+rVV10 relaxation of a slab in our DFT code, 3 runs (105 to 225 atoms): 291 to 1,817 s each on 16 vCPUs (Intel Xeon).", "r²SCAN+rVV10 single point of a slab in our DFT code (225 atoms): 391 s on 60 vCPUs (AMD EPYC).", "r²SCAN+rVV10 single point of a slab in our DFT code, 2 runs (105 to 120 atoms): 223 to 531 s each on 16 vCPUs (Intel Xeon)."]}